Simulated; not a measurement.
{"formula": "Rb2NaCmBr6", "space_group": "Fm-3m", "property": "magnetic ground state among collinear orders", "method": {"name": "r²SCAN+rVV10", "program": "dft", "known_error": "On compounds of Ce, Yb and the actinides in our tests, it told rightly whether a magnet has a net moment or is an antiferromagnet in 29 of 41, and gave moments to 30 of 43 that have no magnetic order."}, "notes": ["The moments are spins alone, and a site's is that within a sphere whose radius is about 0.4 of its atom's shortest bond.", "The values with spin–orbit coupling rest on a further run, with no atom moved and the spins started along c. All the others leave it out.", "Nearly all the compounds of Cm from which the hull is built are copies of like elements' compounds, so a missing competing phase is likelier than usual.", "The gap of a halide in r²SCAN+rVV10 is typically 25 to 35% too narrow, by our tests.", "With spin–orbit coupling a gap in r²SCAN+rVV10 is usually too narrow, so it needn't be nearer the real one than the gap without."], "caution": "Some of these results are doubtful; see the notes after them.", "structure": {"cell": {"a": 11.252}, "sites": [["Rb", "8c", 0.25, 0.25, 0.25], ["Na", "4a", 0, 0, 0], ["Cm", "4b", 0.5, 0.5, 0.5], ["Br", "24e", 0.2497, 0, 0]], "relaxed_in": "r²SCAN+rVV10", "starting_structure": "a guess, made by putting other elements into another crystal's structure, with its cell estimated from like compounds, by learned potentials and a fit to DFT's volumes"}, "values": {"magnetic_order": "ferromagnetic", "kind_of_order_is_decided_in_this_method": false, "net_moment_μB_per_formula_unit": 7.0, "magnetisation_T": 0.23, "site_moments_μB": {"Cm": 6.72}, "with_spin_orbit": {"sizes_of_spin_moments_μB": {"Cm": 6.55}, "net_spin_moment_μB_per_formula_unit": 6.84}, "without_it_on_the_same_k_points": {"sizes_of_spin_moments_μB": {"Cm": 6.72}, "net_spin_moment_μB_per_formula_unit": 7.0}, "list_of_orders": [{"order": "spins opposed in 2/3 of the Cm–Cm pairs at 7.96 Å", "energy_meV_per_magnetic_atom": -0.3}, {"order": "spins opposed in half of the Cm–Cm pairs at 7.96 Å", "energy_meV_per_magnetic_atom": -0.1}, {"order": "parallel spins", "energy_meV_per_magnetic_atom": 0}]}, "ground_state": {"method": "r²SCAN+rVV10", "program": "dft", "energy_above_hull_meV_per_atom": 52}, "notes_on_the_results": {"notes": ["By their coarse meshes of k-points, the list's energies can be several meV off.", "The magnetic order is undecided, since the lowest states are too close to rank with confidence. One of them has opposed spins and no net moment, and the values are for another. The spins lie 8.0 Å or more apart and hardly couple, so they would be paramagnetic at all but the lowest temperatures.", "No state is clearly lower than this one, of those found from three collinear starts. The list's distances and energies, per Cm, are from rougher runs with fewer k-points, on the structure relaxed from parallel spins. With the full k-points, and relaxed only where that promised a gain, the best other state lies 0.2 meV per Cm lower. That is so slight that parallel spins are shown by convention. The gap depends on the order: in r²SCAN+rVV10 and on the same k-points, another state, with opposed spins and no net moment, has a gap that is 0.07 eV wider."]}}